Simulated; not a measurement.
{"series": "Core-level shifts of the host's atoms around a guest on a site of Al next to Y on a site of Al in wurtzite AlN", "what_changes": "the guest and the charge, and with them at times the shape or the kind of site", "about": "These values are gathered from the members' own records, and the series may have further members that aren't given here. A pair of members is compared in the methods that have both. The methods disagree on it if two put it in opposite orders, each by more than any stated margin, and it's otherwise too close to tell if one is within that margin. Signs are counted likewise. A percentage is null where the mean size is within the margin. Agreement between methods doesn't show that they're right.", "quantities": [{"quantity": "the N 1s shift of any N that is bonded to H, or else of the defect's own N, or else of the one whose bonds it changes most, or if our count of bonds finds none, of the one within 5.5 Å that has the largest initial-state shift, against its own site in the perfect crystal (or, if it's on none, the mean of the sites), in eV", "methods_and_checks": ["Each is a ΔSCF shift in VASP, with a whole core hole, on r²SCAN's structure in a cell of 160 sites, and is positive for a higher binding energy. A small v is a vacancy. This method missed its lab check: r²SCAN's shifts of hosts' atoms were a mean 56% off those measured for the same bonds at surfaces, at interfaces and in films, mostly too large at charged defects and too small at neutral ones, and its shifts of guests were 89% off. That of Si–H in silicon had the wrong sign, and no metal's line was checked."], "members": [{"member": "B_Al–Y_Al(0)", "note": "The N is on or near a site of its own, 1.5 Å from the nearest part of the defect, and has 1 B at 1.47 Å, 2 Al at 1.89 Å and 1 Y at 2.21 Å. Another N's initial-state shift in r²SCAN is the other way, -0.59 eV against this one's +0.07.", "r²SCAN": 0.07, "HSE06": 0.09, "PBEsol": 0.08}, {"member": "Be_Al–Y_Al(-1)", "note": "The N is on or near a site of its own, 1.7 Å from the nearest part of the defect, and has 1 Be at 1.74 Å, 2 Al at 1.83 Å and 1 Y at 2.13 Å.", "r²SCAN": -1.56, "HSE06": -1.56, "PBEsol": -1.47}, {"member": "Ga_Al–Y_Al(0)", "note": "The N is on or near a site of its own, 1.9 Å from the nearest part of the defect, and has 2 Al at 1.86 Å, 1 Ga at 1.93 Å and 1 Y at 2.19 Å. Another N's initial-state shift in r²SCAN is the other way, +0.44 eV against this one's -0.11.", "r²SCAN": -0.37, "HSE06": -0.35, "PBEsol": -0.31}, {"member": "Ge_Al–Y_Al(+1)", "note": "The N is on or near a site of its own, 1.8 Å from the nearest part of the defect, and has 1 Ge at 1.84 Å, 2 Al at 1.88 to 1.90 Å and 1 Y at 2.19 Å.", "r²SCAN": 0.67, "HSE06": 0.7, "PBEsol": 0.68}, {"member": "Hf_Al–Y_Al(+1)", "note": "The N is on or near a site of its own, 2.0 Å from the nearest part of the defect, and has 2 Al at 1.88 Å, 1 Hf at 2.02 Å and 1 Y at 2.19 Å.", "r²SCAN": 0.3, "HSE06": 0.34, "PBEsol": 0.34}, {"member": "Li_Al–Y_Al(-2)", "note": "The N is on or near a site of its own, 2.0 Å from the nearest part of the defect, and has 2 Al at 1.78 Å, 1 Li at 2.03 Å and 1 Y at 2.08 Å.", "r²SCAN": -2.63, "HSE06": -2.65, "PBEsol": -2.5}, {"member": "Mg_Al–Y_Al(-1)", "note": "The N is on or near a site of its own, 2.0 Å from the nearest part of the defect, and has 2 Al at 1.81 Å, 1 Mg at 2.03 Å and 1 Y at 2.12 Å.", "r²SCAN": -1.68, "HSE06": -1.69, "PBEsol": -1.59}, {"member": "Sc_Al–Y_Al(0)", "note": "The N is on or near a site of its own, 2.0 Å from the nearest part of the defect, and has 2 Al at 1.84 Å, 1 Sc at 2.04 Å and 1 Y at 2.16 Å. Another N's initial-state shift in r²SCAN is the other way, +0.48 eV against this one's -0.46.", "r²SCAN": -0.75, "HSE06": -0.74, "PBEsol": -0.68}, {"member": "Si_Al–Y_Al(+1)", "note": "The N is on or near a site of its own, 1.7 Å from the nearest part of the defect, and has 1 Si at 1.73 Å, 2 Al at 1.90 to 1.92 Å and 1 Y at 2.20 Å.", "r²SCAN": 0.64, "HSE06": 0.66, "PBEsol": 0.64}, {"member": "Si_Al–Y_Al(-1)", "note": "The N is on or near a site of its own, 1.8 Å from the nearest part of the defect, and has 1 Si at 1.80 Å, 2 Al at 1.84 to 1.85 Å and 1 Y at 2.25 Å.", "r²SCAN": -1.12, "HSE06": -1.12, "PBEsol": -1.03}, {"member": "Ti_Al–Y_Al(+1)", "note": "The N is on or near a site of its own, 1.9 Å from the nearest part of the defect, and has 1 Ti at 1.88 Å, 2 Al at 1.89 Å and 1 Y at 2.20 Å.", "r²SCAN": 0.44, "HSE06": 0.49, "PBEsol": 0.46}], "agreement": {"margin": 0.1, "all methods": {"on_each_member's_sign": {"agree": 10, "disagree": 0, "too_close_to_tell": 1}, "on_each_pair's_order": {"agree": 54, "disagree": 0, "too_close_to_tell": 1}}, "HSE06 against r²SCAN": {"on_each_member's_sign": {"agree": 10, "disagree": 0, "too_close_to_tell": 1}, "on_each_pair's_order": {"agree": 54, "disagree": 0, "too_close_to_tell": 1}, "mean_difference": 0.0145, "mean_absolute_difference_as_percent_of_the_mean_size": 2.2, "mean_absolute_difference_in_changes_between_members_as_percent_of_their_mean_size": 1.9}, "PBEsol against r²SCAN": {"on_each_member's_sign": {"agree": 10, "disagree": 0, "too_close_to_tell": 1}, "on_each_pair's_order": {"agree": 54, "disagree": 0, "too_close_to_tell": 1}, "mean_difference": 0.0555, "mean_absolute_difference_as_percent_of_the_mean_size": 6.0, "mean_absolute_difference_in_changes_between_members_as_percent_of_their_mean_size": 3.9}}}]}